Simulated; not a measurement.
{"formula": "CaGaAs", "space_group": "Cmcm", "property": "plasma frequency and Fermi velocity", "method": {"name": "r²SCAN", "program": "The DFT code and BoltzTraP2 26.3.1", "known_error": "In our tests on 28 metals, its plasma frequencies missed the measured ones by 13% in the median and were mostly too high, most of all in the magnets Fe and FeSn, at 1.7 and 2.6 times the measured."}, "notes": ["BoltzTraP2 interpolated the bands from 622 irreducible k-points. The sums over the Fermi surface are at 300 K, without spin–orbit coupling. The plasma frequency is Drude's, unscreened. All electrons are taken to have one mean free path λ, which isn't calculated. Correlations that make electrons heavier are left out."], "caution": "Some of these results are doubtful; see the notes after them.", "values": {"plasma_frequency_eV": 1.14, "rms_fermi_velocity_1e5_m_per_s": 5.39, "resistivity_times_mean_free_path_1e-16_ohm_m2": 212, "lowest_plasma_frequency_eV": 0.75, "highest_plasma_frequency_eV": 1.64, "resistivity_times_mean_free_path_along_best_axis_1e-16_ohm_m2": 111, "resistivity_times_mean_free_path_along_worst_axis_1e-16_ohm_m2": 428}, "structure": {"cell": {"a": 3.891, "b": 15.917, "c": 4.558}, "sites": [["Ca", "4c", 0, 0.1677, 0.25], ["Ga", "4c", 0, 0.9642, 0.25], ["As", "4c", 0, 0.3574, 0.25]], "relaxed_in": "r²SCAN", "starting_structure": "a guess, made by putting other elements into another crystal's structure, and relaxing or resizing it with learned potentials"}, "ground_state": {"method": "r²SCAN", "program": "dft", "energy_above_hull_meV_per_atom": 0, "magnetic_order": "none"}, "notes_on_the_results": {"notes": ["The plasma frequency is 1.64 eV along c, 0.81 along b and 0.75 along a, with a root mean square of 1.14. On their own k-mesh, these sums have 0.040 states per eV and atom at the Fermi level.", "The resistivity times λ is 111 × 10⁻¹⁶ Ω m² along c, 355 along b and 428 along a, with a harmonic mean of 212.", "In this method it has few carriers, whose number rests on a slight overlap of the bands, so these figures are only rough.", "The remaining notes are on the crystal's structure and ground state.", "An estimate puts this formula's other structure higher. It rests on a stored DFT result in the DFT code's r²SCAN+rVV10, shifted by a fit to the scale of the DFT code's r²SCAN. Only the shift depends on a structure that a learned potential relaxed."]}, "run_times": {"this_property": ["r²SCAN single point with band energies (6 atoms, 336 k-points, bands at 99 k-points): 15 s on 4 vCPUs (AMD EPYC).", "r²SCAN single point with band energies, 4 runs (6 atoms, 336 k-points): from 8 s (bands at 302 k-points) to 12 s (bands at 622 k-points) on 16 vCPUs (AMD EPYC), summing to 40 s.", "BoltzTraP2, band interpolation and Boltzmann transport, 3 runs (6 atoms, 3 bands): from 2 s (99 irreducible k-points) to 4 s (622 irreducible k-points) on 4 vCPUs (Intel Xeon), summing to 9 s.", "Together these used 12 vCPU-minutes."]}}